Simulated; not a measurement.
{"material": "perovskite BaTiO₃ with 2 Na for Ba and 2 Ta for Ti in 8 formula units, with its cations in a quasi-random order, stress-free", "wanted": "its energy against competing phases", "series": ["perovskite ATiO₃ with 2 Na for A and 2 Ta for Ti in 8 formula units, with its cations in a quasi-random order, stress-free: A changes", "perovskite BaTiO₃ with 2 M for Ba and 2 Ta for Ti in 8 formula units, with its cations in a quasi-random order, stress-free: M changes", "perovskite BaTiO₃ with n times 1 Na for Ba and 1 Ta for Ti, with its cations in a quasi-random order, stress-free: the share changes", "perovskite BaTiO₃ with 2 Na for Ba and 2 M for Ti in 8 formula units, with its cations in a quasi-random order, stress-free: M changes", "perovskite BaTiO₃ with 2 Na for Ba in 8 formula units, made neutral, with its cations in a quasi-random order, stress-free: what makes it neutral changes"], "method": "Plane-wave PAW DFT in VASP 6.6.1 (a patched build, r10), at 0 K and without spin, in a neutral periodic cell, Ba₆Na₂Ti₆Ta₂O₂₄. It has a cutoff of 600 eV, mostly the GW potentials, a correction for Pulay stress, and 8 k-points, moved a quarter of a step off Γ. Its cations' order is the one in that cell whose pair correlations are nearest to a random alloy's. The learned potential PET-MAD searched for distortions from 34 shaken starts, and PBEsol relaxed its lowest 3 minima and went on from the lowest. As the cell repeats, its added Na and Ta atoms form endless rows of sites under 4 Å apart. Each functional relaxed the atoms and the lattice itself, and went on downhill wherever a vibration at Γ was unstable, alone or with a strain, whose stiffness was taken from the learned potential. So only distortions with this cell's period were tried. Each other phase has its own search and relaxations, in a cell and on a k-mesh of its own. HSE06's energies are for the r²SCAN+rVV10 structures, as PBEsol's on a fine k-mesh plus the hybrid's change from it on a coarse one.", "definitions": "A formula unit is that of the undoped host, BaTiO₃, with its share of any added or missing atoms. Energies have no zero-point or thermal part, and no surfaces. A cell's framework is the bonds of the cations on Ti's sites, up to 1.3 times each one's mean length. The cell counts as its phase while it keeps most of the ideal framework's bonds, gains few others, and keeps roughly its shape, so it may be tilted, distorted, or rebuilt around a dopant. Coordinations are Hoppe's effective ones. Other compounds of these elements, which weren't tried, may lie lower.", "known_errors": ["These energies have no check against measurements for such oxides.", "In four cases, finer k-meshes moved these energies by up to 1.5 meV per formula unit (6% of that difference), and HSE06's by up to 4 meV (1% of that one).", "A doped cell is one arrangement, and not an average over them. So the arrangement, and the cell's shape, can decide the sign of a change, and of a trend with the share.", "The learned potential slightly favours polar forms. Of the first 135 cells that were searched again from another seed, two ended lower, by 1 and 4 meV per formula unit. "], "a_formula_unit_could_split_into": {"perovskite BaTiO₃": 0.75, "perovskite NaTaO₃": 0.25}, "its energy over the compounds into which it could split, in meV per formula unit": {"r²SCAN+rVV10": 100.1, "PBEsol": 66.8, "LDA": 87.6, "HSE06": 67.7, "methods_agree_on_the_sign": "yes"}, "each_phase_in_r²SCAN+rVV10": {"perovskite": {"space_group": "Cm", "a_b_c_A": [4.018, 3.98, 3.98], "volume_per_formula_unit_A3": 63.65, "mean_bond_A_and_coordination": {"Na": [2.767, 10.7], "Ba": [2.821, 11.8], "Ti": [1.941, 5.0], "Ta": [1.986, 6.0]}, "framework's_bonds": {"ideal": 48, "lost": 0, "new": 0}, "largest_shift_from_an_ideal_site_A": 0.27, "HSE06_gap_eV": 3.69}, "perovskite BaTiO₃": {"space_group": "R3m", "a_b_c_A": [4.005, 4.005, 4.007], "volume_per_formula_unit_A3": 64.27, "mean_bond_A_and_coordination": {"Ba": [2.829, 11.9], "Ti": [1.952, 5.1]}, "framework's_bonds": {"ideal": 24, "lost": 0, "new": 0}, "largest_shift_from_an_ideal_site_A": 0.19, "HSE06_gap_eV": 3.87}, "perovskite NaTaO₃": {"space_group": "Pnma", "a_b_c_A": [3.866, 3.866, 3.871], "volume_per_formula_unit_A3": 57.84, "mean_bond_A_and_coordination": {"Na": [2.517, 7.7], "Ta": [1.979, 6.0]}, "framework's_bonds": {"ideal": 24, "lost": 0, "new": 0}, "largest_shift_from_an_ideal_site_A": 0.43, "HSE06_gap_eV": 4.28}}, "run_times": ["a search with the learned potential PET-MAD, 3 runs (20 to 40 atoms): 81 to 135 s each on 16 vCPUs (AMD EPYC, Intel Xeon).", "PBEsol relaxation in VASP, 4 runs (40 atoms): 372 to 875 s each on 32 vCPUs (AMD EPYC).", "PBEsol forces on displaced atoms in VASP, 4 runs (40 atoms): 1,271 to 2,241 s each on 32 vCPUs (AMD EPYC, Intel Xeon).", "r²SCAN+rVV10 relaxation in VASP, 2 runs (40 atoms): 837 to 1,708 s each on 32 vCPUs (AMD EPYC, Intel Xeon).", "PBEsol permittivity and Born charges by perturbation theory in VASP, 2 runs (40 atoms): 1,616 to 2,598 s each on 32 vCPUs (AMD EPYC).", "r²SCAN+rVV10 forces on displaced atoms in VASP, 4 runs (40 atoms): 804 to 1,563 s each on 32 vCPUs (AMD EPYC, Intel Xeon).", "r²SCAN+rVV10 forces on a crystal that slides across the grid in VASP, 3 runs (20 to 40 atoms): 260 to 1,773 s each on 16 vCPUs (AMD EPYC, Intel Xeon).", "r²SCAN+rVV10 relaxation under constant forces in VASP, 8 runs (40 atoms): 1,300 to 3,137 s each on 32 vCPUs (AMD EPYC, Intel Xeon).", "r²SCAN+rVV10 levels on a fine mesh in VASP (40 atoms): 777 s on 32 vCPUs (Intel Xeon).", "PBEsol relaxation under constant forces in VASP, 3 runs (40 atoms): 340 to 1,253 s each on 32 vCPUs (AMD EPYC).", "PBEsol levels on a fine mesh in VASP, 2 runs (40 atoms): 626 to 669 s each on 32 vCPUs (Intel Xeon).", "LDA relaxation in VASP (40 atoms): 670 s on 32 vCPUs (Intel Xeon).", "LDA forces on displaced atoms in VASP, 2 runs (40 atoms): 555 to 1,735 s each on 32 vCPUs (AMD EPYC).", "LDA permittivity and Born charges by perturbation theory in VASP (40 atoms): 3,324 s on 32 vCPUs (AMD EPYC).", "LDA relaxation under constant forces in VASP, 3 runs (40 atoms): 286 to 1,209 s each on 32 vCPUs (AMD EPYC).", "LDA levels on a fine mesh in VASP (40 atoms): 899 s on 32 vCPUs (AMD EPYC).", "HSE06 single point in VASP, 3 runs (20 to 40 atoms): 410 to 2,270 s each on 32 vCPUs (AMD EPYC).", "dielectric-dependent hybrid single point in VASP (40 atoms): 1,377 s on 32 vCPUs (AMD EPYC).", "PBEsol relaxation in VASP, 7 runs (20 atoms): 74 to 265 s each on 16 vCPUs (AMD EPYC, Intel Xeon).", "PBEsol forces on displaced atoms in VASP, 4 runs (20 atoms): 404 to 845 s each on 16 vCPUs (AMD EPYC, Intel Xeon).", "r²SCAN+rVV10 relaxation in VASP, 2 runs (20 atoms): 628 to 1,005 s each on 16 vCPUs (AMD EPYC).", "PBEsol permittivity and Born charges by perturbation theory in VASP, 2 runs (20 atoms): 524 to 1,120 s each on 16 vCPUs (AMD EPYC, Intel Xeon).", "r²SCAN+rVV10 forces on displaced atoms in VASP, 5 runs (20 atoms): 590 to 859 s each on 16 vCPUs (AMD EPYC).", "LDA relaxation in VASP, 2 runs (20 atoms): 160 to 174 s each on 16 vCPUs (AMD EPYC, Intel Xeon).", "LDA forces on displaced atoms in VASP, 2 runs (20 atoms): 421 to 547 s each on 16 vCPUs (AMD EPYC).", "PBEsol levels on a fine mesh in VASP, 2 runs (20 atoms): 158 to 291 s each on 16 vCPUs (AMD EPYC)."]}